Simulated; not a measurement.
{"property": "local vibrational modes of a defect", "host": "hexagonal La₂O₃", "formula": "La2O3", "defect": "N on a site of O paired with a vacancy of La", "symbol": "N_O–v_La", "charge": "+1", "space_group_of_the_host": "P-3m1", "series": ["Local modes of N on a site of O paired with another defect, in hexagonal La₂O₃", "Local modes of N_O–v_La in hexagonal La₂O₃, by charge", "Local modes of N_O–v_La(+1) across hosts"], "method": "Every value is calculated by DFT, and not measured, in the plane-wave PAW program VASP 6.6.1, and is in the meta-GGA r²SCAN unless it's under another method's name. The cell has 70 sites, on the lattice of r²SCAN in our DFT code, with one mean-value k-point, a cutoff of 500 eV and the PAW files La_GW, N_GW_new and O_GW_new. Its charge has a uniform background, and its forces no correction for that. Each run began with a rough one in PBEsol, from neutral atoms, whose mismatch in charge can set off a BRMIX warning there. The form and spin that it starts from were the lowest at this charge in HSE06, in a search of many sites, shapes and spins in our DFT code, on an earlier build, in which this charge is stable for some Fermi levels. That leaves out states whose carrier spreads into the host's bands. Such a search misses a lower form in about 4% of cases. r²SCAN relaxed that start, and moved the light atom (N#1) by ±0.02 Å along three axes. The other force constants began as the perfect supercell's in r²SCAN, with guessed springs for new bonds. Those that a local mode needs were then calculated, by further moves along it, until at least 95% of it lay along calculated moves. That analysis is by our own code. To compare methods, the screened hybrid HSE06 and the GGAs PBEsol and RPBE were each set to relax the defect in that cell, and to move it there along the highest of those modes, up to three (only the highest of a degenerate set), allowing for a small change in their shape. All keep that one lattice. Each method's own would change its values. There is no dispersion term, spin–orbit coupling, temperature or zero-point expansion of the lattice.", "lab_check": "For modes of heavier atoms, r²SCAN passed a check against 45 measured lines in semiconductors, with none in an oxide. It found no mode for one. Its harmonic values of the rest were 2.0% off on average and 9% at worst, and its changes between defects in one host were 8% off, with the right sign in 269 of the 270 that were over 3%. HSE06 was about 2% off, and PBEsol and RPBE 3 to 4% too low. Over both H and heavier atoms, 45 isotope shifts were 4.6% off. Most of the measured lines were read in abstracts, reviews and tables, and no mode in a gap of the host's bands was among them.", "known_error": "In 95 defects in oxides, nitrides and other crystals with wide gaps, a cell of about twice this size changed local modes by 0.5% on average and 2.6% at most, but for one that relaxed otherwise. A 2×2×2 k-mesh changed those of about 120 defects by 0.2% on average and 3% at most. Harder PAW files at 950 eV changed 115 defects' modes by 0.5% on average and 7% at most. Moving every atom changed three defects' by at most 0.2%. A mode near a band's edge can count as local in one cell and not in another, and one can be missed if it's weakly localised, above all in a gap, or if it lies mostly on a displaced neighbour. Under 1,000 cm⁻¹ HSE06's values, which come from its forces, are now and then rough. ", "definitions": "A local mode here lies outside the perfect crystal's phonon bands (over 1% above their top, or in a gap and 2.5% clear of them), and has at least 30% of its kinetic energy on the light atoms and their neighbours. The defect's other atoms may have modes of their own, which are given apart, and only where they were calculated and lie over 2% above the bands. The point group is that of the atoms within about 3 Å of the defect, to 0.05 Å. Modes that it makes degenerate are given as one, at their mean, since the cell's shape and its k-points can split them, and can lower the point group too. Wavenumbers are harmonic unless they're called anharmonic, and are for each element's commonest isotope. Whether a mode shows in infrared absorption or Raman scattering isn't calculated. A light atom's force constants and own wavenumbers are with every other atom held, along its three principal axes, and aren't lines of a spectrum. Its quartiles are those of the wavenumbers among which its kinetic energy along that axis is shared once all atoms move. Inside the host's bands these are rough, since they rest mostly on the perfect crystal's force constants, and are no sharp lines. A small v is a vacancy.", "notes": ["In the search this charge was stable over less than 0.15 eV of Fermi levels in HSE06, so it may not occur in equilibrium."], "structure_in_r²SCAN": {"shape": "One N lies between the sites, with 2 O at 1.36 to 1.38 Å and 3 La at 2.97 to 3.30 Å. A 7-fold site of La is empty, 1.37 Å from the N. A 4-fold site of O is empty, 2.23 Å from the N. The two empty sites are 2.37 Å apart.", "point_group": "C1", "atoms_Å": {"N#1": "0.000 0.000 0.000", "O#2": "0.666 -1.169 -0.220", "O#3": "-0.757 -0.147 1.145", "La#4": "1.134 -1.427 2.347", "La#5": "2.964 -0.195 -1.003", "La#6": "-0.896 2.057 2.414"}, "largest_force_left_eV/Å": 0.01}, "electrons_in_r²SCAN": {"net_spin_μB": 1, "moments_in_the_atoms'_spheres_μB": {"N#1": 0.52, "O#2": 0.13, "O#3": 0.11}, "least_gap_within_one_spin_at_the_k_point_eV": 2.91, "energies_of_other_net_spins_above_it_unrelaxed_eV": {"3 μB": 4.21}}, "top_of_the_host's_phonon_bands_in_r²SCAN": "552 cm⁻¹, from the force constants of a perfect cell of 120 sites. Those lack the long-range field of the longest longitudinal optical waves, which may lie higher, or in a gap. Without that field a gap among the optical bands can also close, and a mode in it then isn't listed.", "local_modes": [{"r²SCAN_wavenumber_cm⁻¹": 1058, "degeneracy": 1, "lies": "92% above the host's phonon bands", "shares_of_its_kinetic_energy": {"N#1": 0.56, "O#2": 0.26, "O#3": 0.18}, "moves_for_a_longest_of_1": {"N#1": "0.02 0.87 -0.49", "O#2": "0.22 -0.59 -0.01", "O#3": "-0.26 -0.19 0.43"}, "changes_of_bonds_with_those_moves": {"N#1–O#2": 1.28, "N#1–O#3": 1.03, "N#1–La#4": 0.8, "N#1–La#5": -0.12, "N#1–La#6": -0.18}, "direction_of_N#1's_move": "61° from the c axis", "isotopes_in_r²SCAN": [{"change": "¹⁵N in place of ¹⁴N at N#1", "wavenumber_cm⁻¹": 1038, "shift_cm⁻¹": -19.7}], "by_method_cm⁻¹": {"r²SCAN": 1058, "HSE06": 1121, "PBEsol": 1043, "RPBE": 1017}, "methods'_range_as_%_of_their_mean": 9.8}, {"r²SCAN_wavenumber_cm⁻¹": 827, "degeneracy": 1, "lies": "50% above the host's phonon bands", "motion": "N#1 moves to and fro between O#2 and O#3, lengthening one distance as it shortens the other: an asymmetric stretch.", "shares_of_its_kinetic_energy": {"N#1": 0.6, "O#3": 0.19, "O#2": 0.18}, "moves_for_a_longest_of_1": {"N#1": "0.64 -0.36 -0.68", "O#2": "-0.24 0.43 0.18", "O#3": "-0.33 -0.11 0.41"}, "changes_of_bonds_with_those_moves": {"N#1–O#2": -1.24, "N#1–O#3": 1.4, "N#1–La#4": 0.12, "N#1–La#5": -0.86, "N#1–La#6": 0.9}, "direction_of_N#1's_move": "47° from the c axis", "isotopes_in_r²SCAN": [{"change": "¹⁵N in place of ¹⁴N at N#1", "wavenumber_cm⁻¹": 811, "shift_cm⁻¹": -16.6}], "by_method_cm⁻¹": {"r²SCAN": 827, "HSE06": 928, "PBEsol": 849, "RPBE": 786}, "methods'_range_as_%_of_their_mean": 16.7}, {"r²SCAN_wavenumber_cm⁻¹": 674, "degeneracy": 1, "lies": "22% above the host's phonon bands", "shares_of_its_kinetic_energy": {"O#3": 0.48, "O#2": 0.39, "N#1": 0.12}, "moves_for_a_longest_of_1": {"N#1": "0.00 0.48 -0.25", "O#2": "-0.58 0.17 0.67", "O#3": "0.60 -0.64 -0.48"}, "changes_of_bonds_with_those_moves": {"N#1–O#2": -0.16, "N#1–O#3": -0.4, "N#1–La#4": 0.43, "N#1–La#6": -0.11}, "isotopes_in_r²SCAN": [{"change": "¹⁵N in place of ¹⁴N at N#1", "wavenumber_cm⁻¹": 671, "shift_cm⁻¹": -3.0}], "by_method_cm⁻¹": {"r²SCAN": 674, "HSE06": 694, "PBEsol": 661, "RPBE": 649}, "methods'_range_as_%_of_their_mean": 6.8}], "light_atoms_in_r²SCAN": [{"atom": "N#1", "neighbours_Å": {"O#2": 1.363, "O#3": 1.38, "La#4": 2.971, "La#5": 3.135, "La#6": 3.296}, "principal_axes": [{"axis": "-0.05 -0.85 0.52", "force_constant_eV/Å²": 36.0, "own_wavenumber_cm⁻¹": 836, "quartiles_cm⁻¹": [250, 1060, 1060]}, {"axis": "-0.64 0.43 0.64", "force_constant_eV/Å²": 22.0, "own_wavenumber_cm⁻¹": 654, "quartiles_cm⁻¹": [190, 830, 830]}, {"axis": "0.77 0.30 0.57", "force_constant_eV/Å²": 1.31, "own_wavenumber_cm⁻¹": 160, "quartiles_cm⁻¹": [150, 150, 160]}]}], "bonds_by_method_Å": {"mean from N#1 to O#2 and O#3": {"r²SCAN": 1.372, "HSE06": 1.356, "PBEsol": 1.367, "RPBE": 1.385}}, "host_crystal": {"primitive_cell_Å": ["3.9352 0.0000 0.0000", "-1.9676 3.4080 0.0000", "0.0000 0.0000 6.1270"], "supercell_matrices": {"70 sites": [[2, -1, 0], [-1, -3, -1], [1, 3, -1]]}}, "run_times": ["r²SCAN relaxation, force constants and local modes, in VASP, in the small cell (69 atoms): 10,139 s on 16 vCPUs (AMD EPYC).", "HSE06 relaxation and displacements, in VASP, in the small cell (69 atoms): 16,032 s on 32 vCPUs (AMD EPYC).", "PBEsol relaxation and displacements, in VASP, in the small cell (69 atoms): 3,844 s on 16 vCPUs (AMD EPYC).", "RPBE relaxation and displacements, in VASP, in the small cell (69 atoms): 3,939 s on 16 vCPUs (AMD EPYC).", "r²SCAN single point at another spin, in VASP, in the small cell (69 atoms): 523 s on 16 vCPUs (AMD EPYC)."]}